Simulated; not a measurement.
{"series": "Competing phases: a (hkl) superlattice of perovskite SrTiO₃ and BaZrO₃, with 1 and 1 planes of cations in turn, stress-free", "what_changes": "the layers' plane", "about": "These values are gathered from the members' own records, and the series may have further members that aren't given here. A pair of members is compared in the methods that have both. The methods disagree on it if two put it in opposite orders, each by more than any stated margin, and it's otherwise too close to tell if one is within that margin. Signs are counted likewise. A percentage is null where the mean size is within the margin. Agreement between methods doesn't show that they're right.", "quantities": [{"quantity": "its energy over the compounds into which it could split, in meV per formula unit", "methods_and_checks": ["DFT in VASP at 0 K, in small ordered cells, from structures that the learned potential PET-MAD proposed. Each functional has its own relaxations, but for HSE06, which is on the r²SCAN+rVV10 structures. For such cells it has no check against measurements."], "members": [{"member": "(001)", "r²SCAN+rVV10": 150.9, "PBEsol": 121.2, "LDA": 137.6, "HSE06": 140.4}, {"member": "(110)", "r²SCAN+rVV10": 163.9, "PBEsol": 134.5, "LDA": 158.8, "HSE06": 143.9}, {"member": "(111)", "r²SCAN+rVV10": 149.6, "PBEsol": 124.7, "LDA": 132.5, "HSE06": 142.7}], "agreement": {"margin": 1.5, "all methods": {"on_each_member's_sign": {"agree": 3, "disagree": 0}, "on_each_pair's_order": {"agree": 1, "disagree": 1, "too_close_to_tell": 1}}, "PBEsol against r²SCAN+rVV10": {"on_each_member's_sign": {"agree": 3, "disagree": 0}, "on_each_pair's_order": {"agree": 2, "disagree": 0, "too_close_to_tell": 1}, "mean_difference": -28.0, "mean_absolute_difference_as_percent_of_the_mean_size": 18.1, "mean_absolute_difference_in_changes_between_members_as_percent_of_their_mean_size": 33.6}, "LDA against r²SCAN+rVV10": {"on_each_member's_sign": {"agree": 3, "disagree": 0}, "on_each_pair's_order": {"agree": 2, "disagree": 0, "too_close_to_tell": 1}, "mean_difference": -11.8, "mean_absolute_difference_as_percent_of_the_mean_size": 7.6, "mean_absolute_difference_in_changes_between_members_as_percent_of_their_mean_size": 83.9}, "HSE06 against r²SCAN+rVV10": {"on_each_member's_sign": {"agree": 3, "disagree": 0}, "on_each_pair's_order": {"agree": 1, "disagree": 0, "too_close_to_tell": 2}, "mean_difference": -12.5, "mean_absolute_difference_as_percent_of_the_mean_size": 8.1, "mean_absolute_difference_in_changes_between_members_as_percent_of_their_mean_size": 91.6}}}]}